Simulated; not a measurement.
{"formula": "Pd3AgSb8", "space_group": "R-3", "property": "plasma frequency and Fermi velocity", "method": {"name": "r²SCAN", "program": "The DFT code and BoltzTraP2 26.3.1", "known_error": "In our tests on 28 metals, its plasma frequencies missed the measured ones by 13% in the median and were mostly too high, most of all in the magnets Fe and FeSn, at 1.7 and 2.6 times the measured."}, "notes": ["BoltzTraP2 interpolated the bands from 926 irreducible k-points. The sums over the Fermi surface are at 300 K, without spin–orbit coupling. The plasma frequency is Drude's, unscreened. All electrons are taken to have one mean free path λ, which isn't calculated. Correlations that make electrons heavier are left out."], "structure": {"cell": {"a": 9.302, "c": 11.421}, "sites": [["Pd", "9d", 0.5, 0, 0.5], ["Ag", "3b", 0, 0, 0.5], ["Sb", "6c", 0, 0, 0.1254], ["Sb", "18f", 0.0016, 0.2582, 0.6281]], "relaxed_in": "r²SCAN", "starting_structure": "a guess, made by putting other elements into another crystal's structure, and relaxing or resizing it with learned potentials"}, "values": {"plasma_frequency_eV": 3.17, "rms_fermi_velocity_1e5_m_per_s": 5.18, "resistivity_times_mean_free_path_1e-16_ohm_m2": 26.7, "lowest_plasma_frequency_eV": 3.14, "highest_plasma_frequency_eV": 3.24, "resistivity_times_mean_free_path_along_best_axis_1e-16_ohm_m2": 26.4, "resistivity_times_mean_free_path_along_worst_axis_1e-16_ohm_m2": 26.9}, "ground_state": {"method": "r²SCAN", "program": "dft", "energy_above_hull_meV_per_atom": 42, "magnetic_order": "none"}, "notes_on_the_results": {"notes": ["The plasma frequency is 3.14 eV in the ab plane and 3.24 along c, with a root mean square of 3.17. On their own k-mesh, these sums have 0.34 states per eV and atom at the Fermi level.", "The resistivity times λ is 26.9 × 10⁻¹⁶ Ω m² in the ab plane and 26.4 along c, with a harmonic mean of 26.7."]}, "run_times": {"this_property": ["r²SCAN single point with band energies, 7 runs (12 atoms, 196 k-points): from 16 s (bands at 46 k-points) to 1.8 min (bands at 342 k-points) on 16 vCPUs, summing to 5.0 min.", "BoltzTraP2, band interpolation and Boltzmann transport, 4 runs (12 atoms, 5 bands): from 4 s (46 irreducible k-points) to 7 s (926 irreducible k-points) on 4 vCPUs (AMD EPYC), summing to 21 s.", "Together these used 81 vCPU-minutes."]}}